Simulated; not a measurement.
{"series": "Thermal ALD from Mo((CH3)3CN)2(N(CH3)2)2 and SiH2I2", "what_changes": "the film or its face", "about": "These values are gathered from the members' own records, and the series may have further members that aren't given here. A pair of members is compared in the methods that have both. The methods disagree on it if two put it in opposite orders, each by more than any stated margin, and it's otherwise too close to tell if one is within that margin. Signs are counted likewise. A percentage is null where the mean size is within the margin. Agreement between methods doesn't show that they're right.", "quantities": [{"quantity": "the lowest temperature at which the precursor by itself goes on depositing its metal, or a carbide, nitride, oxide or phosphide of it, in K", "methods_and_checks": ["Our own mean-field simulations of thermal ALD on one face of the film, every 25 °C from 50 to 650 °C, with rate constants from plane-wave DFT: rev-vdW-DF2's structures and vibrations, and each functional's single points. Doses are 10 Pa of the precursor for 2 s and 100 Pa of each co-reactant for 10 s. optB88-vdW is close kin to rev-vdW-DF2, and RPBE has no dispersion, which can give a molecule a false barrier to landing. The model has only the film's own surface and buries free carbon only where a quantity says so, so it can miss the decomposition that ends a real window. It assumes that by-products never return, so that an uphill cycle can run, that a dose of Si or B limits itself, and that just one layer of a compound film can react in a cycle, and mixes freely. It also assumes that H and a co-reactant's own species don't crowd the precursor's, though in DFT's layers they do. Many windows rest on that, so a note gives rev-vdW-DF2's value with shared crowding where it differs. Each cycle has its own list of steps, whose choice can change a carbon-bearing precursor's growth hundreds of times, and decide whether there is any. A full layer can jam, since a step's products need their whole size in it, which can give a false lack of growth. Growth can be very sensitive to those sizes: making one residue 7% smaller cut one cycle's a hundredfold, and giving fragments that differ only in H their own sizes, in place of one, moved some onsets by over 200 K, in several functionals alike. Growth counts as the film's where it's near its composition, the precursor doesn't go on depositing with its residues, and no one foreign solid stays favoured, with over one atom a nm² of its foreign elements on the face, through all the doses (in unlimited growth, the precursor's) of the last cycle, or of most of the last ones where they swing. One usually is after some dose, so a real film may be impure. Growth doesn't count as self-limited where a longer dose of the precursor, or of a co-reactant with Al or Zn, was found to raise the deposit steeply, to several layers. All four functionals put every checked deposition from a halide, a carbonyl or RuO4 too far uphill, by about half of its enthalpy's mean size, so a lack of growth, or etching, may be false even where they agree. This model missed our pass mark against published processes (70% of each outcome right, and temperatures within 50 K, better than guessing their median and 75% in order). So did an earlier version, whose cases guided its changes. It ran at its own doses, on flat faces, and is fitted to no case, but wasn't built blind to any. Growth counted, self-limited or not, at any temperature that the paper tried, unless one foreign solid stayed favoured. The figures are rev-vdW-DF2's. Its new cases are too few for a pass. Of 6 processes that grew the metal, it grew it in 3, but all of those are just old cases with one more dose. In 6 that grew an oxide or a nitride, it grew no metal, but nothing else either. For 7 precursors, its temperatures of decomposition were a mean 219 K from the published ones (42% of the absolute temperature; +162 K with its sign), or 120 K (23%; +40 K) if their carbon can become graphite, against 85 K for guessing their median. Many of the published ones are only upper bounds, and one is disputed. On the old cases, which are no test of the changes, it grew the metal in 19 of the 24 that did (RPBE in 4, and rev-vdW-DF2 in 2 if every adsorbate crowds every other), and wrongly in 3 of the 11 that didn't. It was off by 78 K (16%; +58 K) in 18 lowest reported temperatures of growth, against 47 K for guessing, and by 267 K (50%; +255 K) in 8 of decomposition, or 126 K (24%; +37 K) with graphite, against 86 K. Temperatures outside 50 to 650 °C count as those ends, and without graphite 9 of the 15 precursors didn't decompose below 650 °C. Most of the processes that grew the metal burn the ligands of Ru, Rh or Ir, and none confirms the model's growth from a chloride, or of a silicide or an aluminide. The model also missed our pass mark on published processes for Co, Cu, Ni, Pt, W and four nitrides, with no silicide or aluminide among them. They were listed beforehand, but the model was then changed after runs on closely related cycles, and a few weren't calculated. In rev-vdW-DF2 it grew the metal in 13 of 15 that did (7 if every adsorbate crowds every other, and 4 in RPBE), though two of those were only a Cu precursor's own decomposition. The count stayed at 13 until more of nitrogen's steps were added, which made it 14, but that came after these results had been seen, so the gain is no test. It grew the metal in just 2 of 12 more that had been set aside as poorer tests. It grew a conducting nitride in 2 of 10 that did, and only from 450 °C. Of 28 that gave an oxide, another nitride or nothing, it wrongly grew the conductor in 11 (4 with that crowding), and nothing in 14. With O₂ or O₃ as the only co-reactant, all 12 processes of Co, Cu, Ni and W really gave oxides, but it gave the metal in 7. It was off by a mean 122 K (23% of the absolute temperature; +89 K with its sign) in 11 lowest reported temperatures of growth, most of all on the nitrides, against 79 K for guessing their median. In 11 temperatures of decomposition, many only bounds and none on Cu or Ni, it was off by 264 K (51%; +264 K), or 135 K (26%; +84 K) with graphite, against 66 K. Those figures count as 650 °C the 2 that didn't grow below that, and the 7 that didn't decompose (1 with graphite)."], "members": [{"member": "Mo₃Si(110)", "note": "No temperature can be given in RPBE. With shared crowding, 523 K. Any metal from the precursor by itself grows at this compound face's rates, though it would soon cover the face, so such growth may be false. The precursor's carbon has no sink in the model's main runs, so any that stays shuts the face, and limits the growth by assumption. A lack of deposition by the precursor alone, or a window's upper end, is therefore no sign that it's stable. In the other limit, if its carbon can also become graphite with no barrier, which may be too easy, the precursor alone first goes on depositing at 250 °C in rev-vdW-DF2. Only bare C atoms and chains become graphite, so any other fragments can jam the face, and delay that by over 100 K. Near or below the simulated amounts of N*, DFT's layers rebuild the face or react, so their saturation is unsure, and a real face may go on reacting.", "rev-vdW-DF2": 548.0, "optB88-vdW": 573.0}, {"member": "Mo₅Si₃(110)", "note": "No temperature can be given in RPBE. Any metal from the precursor by itself grows at this compound face's rates, though it would soon cover the face, so such growth may be false. The precursor's carbon has no sink in the model's main runs, so any that stays shuts the face, and limits the growth by assumption. A lack of deposition by the precursor alone, or a window's upper end, is therefore no sign that it's stable. In the other limit, if its carbon can also become graphite with no barrier, which may be too easy, the precursor alone first goes on depositing at 475 °C in rev-vdW-DF2. Only bare C atoms and chains become graphite, so any other fragments can jam the face, and delay that by over 100 K. Near or below the simulated amounts of N*, DFT's layers rebuild the face or react, so their saturation is unsure, and a real face may go on reacting.", "rev-vdW-DF2": 748.0, "optB88-vdW": 798.0}, {"member": "hexagonal MoSi₂(10-11)", "note": "No temperature can be given in RPBE. Any metal from the precursor by itself grows at this compound face's rates, though it would soon cover the face, so such growth may be false. The precursor's carbon has no sink in the model's main runs, so any that stays shuts the face, and limits the growth by assumption. A lack of deposition by the precursor alone, or a window's upper end, is therefore no sign that it's stable. In the other limit, if its carbon can also become graphite with no barrier, which may be too easy, the precursor alone first goes on depositing at 550 °C in rev-vdW-DF2. Only bare C atoms and chains become graphite, so any other fragments can jam the face, and delay that by over 100 K. Near or below the simulated amounts of N*, DFT's layers rebuild the face or react, so their saturation is unsure, and a real face may go on reacting.", "r²SCAN+rVV10": 923.0}, {"member": "tetragonal MoSi₂(110)", "note": "No temperature can be given in rev-vdW-DF2, r²SCAN+rVV10 and RPBE. With shared crowding, 923 K. Any metal from the precursor by itself grows at this compound face's rates, though it would soon cover the face, so such growth may be false. The precursor's carbon has no sink in the model's main runs, so any that stays shuts the face, and limits the growth by assumption. A lack of deposition by the precursor alone, or a window's upper end, is therefore no sign that it's stable. In the other limit, if its carbon can also become graphite with no barrier, which may be too easy, the precursor alone first goes on depositing at 400 °C in rev-vdW-DF2. Only bare C atoms and chains become graphite, so any other fragments can jam the face, and delay that by over 100 K. Near or below the simulated amounts of N*, DFT's layers rebuild the face or react, so their saturation is unsure, and a real face may go on reacting.", "optB88-vdW": 898.0}, {"member": "tetragonal MoSi₂(112)", "note": "No temperature can be given in RPBE. With shared crowding, 573 K. Any metal from the precursor by itself grows at this compound face's rates, though it would soon cover the face, so such growth may be false. The precursor's carbon has no sink in the model's main runs, so any that stays shuts the face, and limits the growth by assumption. A lack of deposition by the precursor alone, or a window's upper end, is therefore no sign that it's stable. In the other limit, if its carbon can also become graphite with no barrier, which may be too easy, the precursor alone first goes on depositing at 500 °C in rev-vdW-DF2. Only bare C atoms and chains become graphite, so any other fragments can jam the face, and delay that by over 100 K. Near or below the simulated amounts of N*, DFT's layers rebuild the face or react, so their saturation is unsure, and a real face may go on reacting.", "rev-vdW-DF2": 773.0, "r²SCAN+rVV10": 523.0, "optB88-vdW": 798.0}]}, {"quantity": "the lowest temperature at which one dose of the precursor by itself leaves a C atom a nm² in broken ligands, in K", "methods_and_checks": ["Our own mean-field simulations of thermal ALD on one face of the film, every 25 °C from 50 to 650 °C, with rate constants from plane-wave DFT: rev-vdW-DF2's structures and vibrations, and each functional's single points. Doses are 10 Pa of the precursor for 2 s and 100 Pa of each co-reactant for 10 s. optB88-vdW is close kin to rev-vdW-DF2, and RPBE has no dispersion, which can give a molecule a false barrier to landing. The model has only the film's own surface and buries free carbon only where a quantity says so, so it can miss the decomposition that ends a real window. It assumes that by-products never return, so that an uphill cycle can run, that a dose of Si or B limits itself, and that just one layer of a compound film can react in a cycle, and mixes freely. It also assumes that H and a co-reactant's own species don't crowd the precursor's, though in DFT's layers they do. Many windows rest on that, so a note gives rev-vdW-DF2's value with shared crowding where it differs. Each cycle has its own list of steps, whose choice can change a carbon-bearing precursor's growth hundreds of times, and decide whether there is any. A full layer can jam, since a step's products need their whole size in it, which can give a false lack of growth. Growth can be very sensitive to those sizes: making one residue 7% smaller cut one cycle's a hundredfold, and giving fragments that differ only in H their own sizes, in place of one, moved some onsets by over 200 K, in several functionals alike. Growth counts as the film's where it's near its composition, the precursor doesn't go on depositing with its residues, and no one foreign solid stays favoured, with over one atom a nm² of its foreign elements on the face, through all the doses (in unlimited growth, the precursor's) of the last cycle, or of most of the last ones where they swing. One usually is after some dose, so a real film may be impure. Growth doesn't count as self-limited where a longer dose of the precursor, or of a co-reactant with Al or Zn, was found to raise the deposit steeply, to several layers. All four functionals put every checked deposition from a halide, a carbonyl or RuO4 too far uphill, by about half of its enthalpy's mean size, so a lack of growth, or etching, may be false even where they agree. This model missed our pass mark against published processes (70% of each outcome right, and temperatures within 50 K, better than guessing their median and 75% in order). So did an earlier version, whose cases guided its changes. It ran at its own doses, on flat faces, and is fitted to no case, but wasn't built blind to any. Growth counted, self-limited or not, at any temperature that the paper tried, unless one foreign solid stayed favoured. The figures are rev-vdW-DF2's. Its new cases are too few for a pass. Of 6 processes that grew the metal, it grew it in 3, but all of those are just old cases with one more dose. In 6 that grew an oxide or a nitride, it grew no metal, but nothing else either. For 7 precursors, its temperatures of decomposition were a mean 219 K from the published ones (42% of the absolute temperature; +162 K with its sign), or 120 K (23%; +40 K) if their carbon can become graphite, against 85 K for guessing their median. Many of the published ones are only upper bounds, and one is disputed. On the old cases, which are no test of the changes, it grew the metal in 19 of the 24 that did (RPBE in 4, and rev-vdW-DF2 in 2 if every adsorbate crowds every other), and wrongly in 3 of the 11 that didn't. It was off by 78 K (16%; +58 K) in 18 lowest reported temperatures of growth, against 47 K for guessing, and by 267 K (50%; +255 K) in 8 of decomposition, or 126 K (24%; +37 K) with graphite, against 86 K. Temperatures outside 50 to 650 °C count as those ends, and without graphite 9 of the 15 precursors didn't decompose below 650 °C. Most of the processes that grew the metal burn the ligands of Ru, Rh or Ir, and none confirms the model's growth from a chloride, or of a silicide or an aluminide. The model also missed our pass mark on published processes for Co, Cu, Ni, Pt, W and four nitrides, with no silicide or aluminide among them. They were listed beforehand, but the model was then changed after runs on closely related cycles, and a few weren't calculated. In rev-vdW-DF2 it grew the metal in 13 of 15 that did (7 if every adsorbate crowds every other, and 4 in RPBE), though two of those were only a Cu precursor's own decomposition. The count stayed at 13 until more of nitrogen's steps were added, which made it 14, but that came after these results had been seen, so the gain is no test. It grew the metal in just 2 of 12 more that had been set aside as poorer tests. It grew a conducting nitride in 2 of 10 that did, and only from 450 °C. Of 28 that gave an oxide, another nitride or nothing, it wrongly grew the conductor in 11 (4 with that crowding), and nothing in 14. With O₂ or O₃ as the only co-reactant, all 12 processes of Co, Cu, Ni and W really gave oxides, but it gave the metal in 7. It was off by a mean 122 K (23% of the absolute temperature; +89 K with its sign) in 11 lowest reported temperatures of growth, most of all on the nitrides, against 79 K for guessing their median. In 11 temperatures of decomposition, many only bounds and none on Cu or Ni, it was off by 264 K (51%; +264 K), or 135 K (26%; +84 K) with graphite, against 66 K. Those figures count as 650 °C the 2 that didn't grow below that, and the 7 that didn't decompose (1 with graphite)."], "members": [{"member": "Mo₃Si(110)", "note": "None up to 923 K in RPBE. Perhaps lower in rev-vdW-DF2. Any metal from the precursor by itself grows at this compound face's rates, though it would soon cover the face, so such growth may be false. The precursor's carbon has no sink in the model's main runs, so any that stays shuts the face, and limits the growth by assumption. A lack of deposition by the precursor alone, or a window's upper end, is therefore no sign that it's stable. In the other limit, if its carbon can also become graphite with no barrier, which may be too easy, the precursor alone first goes on depositing at 250 °C in rev-vdW-DF2. Only bare C atoms and chains become graphite, so any other fragments can jam the face, and delay that by over 100 K. Near or below the simulated amounts of N*, DFT's layers rebuild the face or react, so their saturation is unsure, and a real face may go on reacting.", "rev-vdW-DF2": 323.0, "r²SCAN+rVV10": 348.0, "optB88-vdW": 348.0}, {"member": "Mo₅Si₃(110)", "note": "None up to 923 K in RPBE. Perhaps lower in rev-vdW-DF2, r²SCAN+rVV10 and optB88-vdW. Any metal from the precursor by itself grows at this compound face's rates, though it would soon cover the face, so such growth may be false. The precursor's carbon has no sink in the model's main runs, so any that stays shuts the face, and limits the growth by assumption. A lack of deposition by the precursor alone, or a window's upper end, is therefore no sign that it's stable. In the other limit, if its carbon can also become graphite with no barrier, which may be too easy, the precursor alone first goes on depositing at 475 °C in rev-vdW-DF2. Only bare C atoms and chains become graphite, so any other fragments can jam the face, and delay that by over 100 K. Near or below the simulated amounts of N*, DFT's layers rebuild the face or react, so their saturation is unsure, and a real face may go on reacting.", "rev-vdW-DF2": 323.0, "r²SCAN+rVV10": 323.0, "optB88-vdW": 323.0}, {"member": "hexagonal MoSi₂(10-11)", "note": "None up to 923 K in RPBE. Perhaps lower in rev-vdW-DF2, r²SCAN+rVV10 and optB88-vdW. Any metal from the precursor by itself grows at this compound face's rates, though it would soon cover the face, so such growth may be false. The precursor's carbon has no sink in the model's main runs, so any that stays shuts the face, and limits the growth by assumption. A lack of deposition by the precursor alone, or a window's upper end, is therefore no sign that it's stable. In the other limit, if its carbon can also become graphite with no barrier, which may be too easy, the precursor alone first goes on depositing at 550 °C in rev-vdW-DF2. Only bare C atoms and chains become graphite, so any other fragments can jam the face, and delay that by over 100 K. Near or below the simulated amounts of N*, DFT's layers rebuild the face or react, so their saturation is unsure, and a real face may go on reacting.", "rev-vdW-DF2": 323.0, "r²SCAN+rVV10": 323.0, "optB88-vdW": 323.0}, {"member": "tetragonal MoSi₂(110)", "note": "None up to 923 K in RPBE. Perhaps lower in rev-vdW-DF2, r²SCAN+rVV10 and optB88-vdW. Any metal from the precursor by itself grows at this compound face's rates, though it would soon cover the face, so such growth may be false. The precursor's carbon has no sink in the model's main runs, so any that stays shuts the face, and limits the growth by assumption. A lack of deposition by the precursor alone, or a window's upper end, is therefore no sign that it's stable. In the other limit, if its carbon can also become graphite with no barrier, which may be too easy, the precursor alone first goes on depositing at 400 °C in rev-vdW-DF2. Only bare C atoms and chains become graphite, so any other fragments can jam the face, and delay that by over 100 K. Near or below the simulated amounts of N*, DFT's layers rebuild the face or react, so their saturation is unsure, and a real face may go on reacting.", "rev-vdW-DF2": 323.0, "r²SCAN+rVV10": 323.0, "optB88-vdW": 323.0}, {"member": "tetragonal MoSi₂(112)", "note": "None up to 923 K in rev-vdW-DF2, r²SCAN+rVV10, optB88-vdW and RPBE. Any metal from the precursor by itself grows at this compound face's rates, though it would soon cover the face, so such growth may be false. The precursor's carbon has no sink in the model's main runs, so any that stays shuts the face, and limits the growth by assumption. A lack of deposition by the precursor alone, or a window's upper end, is therefore no sign that it's stable. In the other limit, if its carbon can also become graphite with no barrier, which may be too easy, the precursor alone first goes on depositing at 500 °C in rev-vdW-DF2. Only bare C atoms and chains become graphite, so any other fragments can jam the face, and delay that by over 100 K. Near or below the simulated amounts of N*, DFT's layers rebuild the face or react, so their saturation is unsure, and a real face may go on reacting."}], "agreement": {"margin": 25.0, "all methods": {"on_each_member's_sign": {"agree": 4, "disagree": 0}, "on_each_pair's_order": {"agree": 0, "disagree": 0, "too_close_to_tell": 6}}, "r²SCAN+rVV10 against rev-vdW-DF2": {"on_each_member's_sign": {"agree": 4, "disagree": 0}, "on_each_pair's_order": {"agree": 0, "disagree": 0, "too_close_to_tell": 6}, "mean_difference": 6.25, "mean_absolute_difference_as_percent_of_the_mean_size": 1.9, "mean_absolute_difference_in_changes_between_members_as_percent_of_their_mean_size": null}, "optB88-vdW against rev-vdW-DF2": {"on_each_member's_sign": {"agree": 4, "disagree": 0}, "on_each_pair's_order": {"agree": 0, "disagree": 0, "too_close_to_tell": 6}, "mean_difference": 6.25, "mean_absolute_difference_as_percent_of_the_mean_size": 1.9, "mean_absolute_difference_in_changes_between_members_as_percent_of_their_mean_size": null}}}, {"quantity": "the lowest temperature at which the precursor by itself goes on depositing if its carbon can also become graphite with no barrier, in K", "methods_and_checks": ["Our own mean-field simulations of thermal ALD on one face of the film, every 25 °C from 50 to 650 °C, with rate constants from plane-wave DFT: rev-vdW-DF2's structures and vibrations, and each functional's single points. Doses are 10 Pa of the precursor for 2 s and 100 Pa of each co-reactant for 10 s. optB88-vdW is close kin to rev-vdW-DF2, and RPBE has no dispersion, which can give a molecule a false barrier to landing. The model has only the film's own surface and buries free carbon only where a quantity says so, so it can miss the decomposition that ends a real window. It assumes that by-products never return, so that an uphill cycle can run, that a dose of Si or B limits itself, and that just one layer of a compound film can react in a cycle, and mixes freely. It also assumes that H and a co-reactant's own species don't crowd the precursor's, though in DFT's layers they do. Many windows rest on that, so a note gives rev-vdW-DF2's value with shared crowding where it differs. Each cycle has its own list of steps, whose choice can change a carbon-bearing precursor's growth hundreds of times, and decide whether there is any. A full layer can jam, since a step's products need their whole size in it, which can give a false lack of growth. Growth can be very sensitive to those sizes: making one residue 7% smaller cut one cycle's a hundredfold, and giving fragments that differ only in H their own sizes, in place of one, moved some onsets by over 200 K, in several functionals alike. Growth counts as the film's where it's near its composition, the precursor doesn't go on depositing with its residues, and no one foreign solid stays favoured, with over one atom a nm² of its foreign elements on the face, through all the doses (in unlimited growth, the precursor's) of the last cycle, or of most of the last ones where they swing. One usually is after some dose, so a real film may be impure. Growth doesn't count as self-limited where a longer dose of the precursor, or of a co-reactant with Al or Zn, was found to raise the deposit steeply, to several layers. All four functionals put every checked deposition from a halide, a carbonyl or RuO4 too far uphill, by about half of its enthalpy's mean size, so a lack of growth, or etching, may be false even where they agree. This model missed our pass mark against published processes (70% of each outcome right, and temperatures within 50 K, better than guessing their median and 75% in order). So did an earlier version, whose cases guided its changes. It ran at its own doses, on flat faces, and is fitted to no case, but wasn't built blind to any. Growth counted, self-limited or not, at any temperature that the paper tried, unless one foreign solid stayed favoured. The figures are rev-vdW-DF2's. Its new cases are too few for a pass. Of 6 processes that grew the metal, it grew it in 3, but all of those are just old cases with one more dose. In 6 that grew an oxide or a nitride, it grew no metal, but nothing else either. For 7 precursors, its temperatures of decomposition were a mean 219 K from the published ones (42% of the absolute temperature; +162 K with its sign), or 120 K (23%; +40 K) if their carbon can become graphite, against 85 K for guessing their median. Many of the published ones are only upper bounds, and one is disputed. On the old cases, which are no test of the changes, it grew the metal in 19 of the 24 that did (RPBE in 4, and rev-vdW-DF2 in 2 if every adsorbate crowds every other), and wrongly in 3 of the 11 that didn't. It was off by 78 K (16%; +58 K) in 18 lowest reported temperatures of growth, against 47 K for guessing, and by 267 K (50%; +255 K) in 8 of decomposition, or 126 K (24%; +37 K) with graphite, against 86 K. Temperatures outside 50 to 650 °C count as those ends, and without graphite 9 of the 15 precursors didn't decompose below 650 °C. Most of the processes that grew the metal burn the ligands of Ru, Rh or Ir, and none confirms the model's growth from a chloride, or of a silicide or an aluminide. The model also missed our pass mark on published processes for Co, Cu, Ni, Pt, W and four nitrides, with no silicide or aluminide among them. They were listed beforehand, but the model was then changed after runs on closely related cycles, and a few weren't calculated. In rev-vdW-DF2 it grew the metal in 13 of 15 that did (7 if every adsorbate crowds every other, and 4 in RPBE), though two of those were only a Cu precursor's own decomposition. The count stayed at 13 until more of nitrogen's steps were added, which made it 14, but that came after these results had been seen, so the gain is no test. It grew the metal in just 2 of 12 more that had been set aside as poorer tests. It grew a conducting nitride in 2 of 10 that did, and only from 450 °C. Of 28 that gave an oxide, another nitride or nothing, it wrongly grew the conductor in 11 (4 with that crowding), and nothing in 14. With O₂ or O₃ as the only co-reactant, all 12 processes of Co, Cu, Ni and W really gave oxides, but it gave the metal in 7. It was off by a mean 122 K (23% of the absolute temperature; +89 K with its sign) in 11 lowest reported temperatures of growth, most of all on the nitrides, against 79 K for guessing their median. In 11 temperatures of decomposition, many only bounds and none on Cu or Ni, it was off by 264 K (51%; +264 K), or 135 K (26%; +84 K) with graphite, against 66 K. Those figures count as 650 °C the 2 that didn't grow below that, and the 7 that didn't decompose (1 with graphite)."], "members": [{"member": "Mo₃Si(110)", "note": "No temperature can be given in RPBE. Any metal from the precursor by itself grows at this compound face's rates, though it would soon cover the face, so such growth may be false. The precursor's carbon has no sink in the model's main runs, so any that stays shuts the face, and limits the growth by assumption. A lack of deposition by the precursor alone, or a window's upper end, is therefore no sign that it's stable. In the other limit, if its carbon can also become graphite with no barrier, which may be too easy, the precursor alone first goes on depositing at 250 °C in rev-vdW-DF2. Only bare C atoms and chains become graphite, so any other fragments can jam the face, and delay that by over 100 K. Near or below the simulated amounts of N*, DFT's layers rebuild the face or react, so their saturation is unsure, and a real face may go on reacting.", "rev-vdW-DF2": 523.0, "optB88-vdW": 573.0}, {"member": "Mo₅Si₃(110)", "note": "No temperature can be given in RPBE. Any metal from the precursor by itself grows at this compound face's rates, though it would soon cover the face, so such growth may be false. The precursor's carbon has no sink in the model's main runs, so any that stays shuts the face, and limits the growth by assumption. A lack of deposition by the precursor alone, or a window's upper end, is therefore no sign that it's stable. In the other limit, if its carbon can also become graphite with no barrier, which may be too easy, the precursor alone first goes on depositing at 475 °C in rev-vdW-DF2. Only bare C atoms and chains become graphite, so any other fragments can jam the face, and delay that by over 100 K. Near or below the simulated amounts of N*, DFT's layers rebuild the face or react, so their saturation is unsure, and a real face may go on reacting.", "rev-vdW-DF2": 748.0, "optB88-vdW": 798.0}, {"member": "hexagonal MoSi₂(10-11)", "note": "No temperature can be given in RPBE. Any metal from the precursor by itself grows at this compound face's rates, though it would soon cover the face, so such growth may be false. The precursor's carbon has no sink in the model's main runs, so any that stays shuts the face, and limits the growth by assumption. A lack of deposition by the precursor alone, or a window's upper end, is therefore no sign that it's stable. In the other limit, if its carbon can also become graphite with no barrier, which may be too easy, the precursor alone first goes on depositing at 550 °C in rev-vdW-DF2. Only bare C atoms and chains become graphite, so any other fragments can jam the face, and delay that by over 100 K. Near or below the simulated amounts of N*, DFT's layers rebuild the face or react, so their saturation is unsure, and a real face may go on reacting.", "r²SCAN+rVV10": 923.0}, {"member": "tetragonal MoSi₂(110)", "note": "No temperature can be given in RPBE. Any metal from the precursor by itself grows at this compound face's rates, though it would soon cover the face, so such growth may be false. The precursor's carbon has no sink in the model's main runs, so any that stays shuts the face, and limits the growth by assumption. A lack of deposition by the precursor alone, or a window's upper end, is therefore no sign that it's stable. In the other limit, if its carbon can also become graphite with no barrier, which may be too easy, the precursor alone first goes on depositing at 400 °C in rev-vdW-DF2. Only bare C atoms and chains become graphite, so any other fragments can jam the face, and delay that by over 100 K. Near or below the simulated amounts of N*, DFT's layers rebuild the face or react, so their saturation is unsure, and a real face may go on reacting.", "rev-vdW-DF2": 673.0, "r²SCAN+rVV10": 873.0, "optB88-vdW": 673.0}, {"member": "tetragonal MoSi₂(112)", "note": "No temperature can be given in RPBE. With shared crowding, 573 K. Any metal from the precursor by itself grows at this compound face's rates, though it would soon cover the face, so such growth may be false. The precursor's carbon has no sink in the model's main runs, so any that stays shuts the face, and limits the growth by assumption. A lack of deposition by the precursor alone, or a window's upper end, is therefore no sign that it's stable. In the other limit, if its carbon can also become graphite with no barrier, which may be too easy, the precursor alone first goes on depositing at 500 °C in rev-vdW-DF2. Only bare C atoms and chains become graphite, so any other fragments can jam the face, and delay that by over 100 K. Near or below the simulated amounts of N*, DFT's layers rebuild the face or react, so their saturation is unsure, and a real face may go on reacting.", "rev-vdW-DF2": 773.0, "r²SCAN+rVV10": 523.0, "optB88-vdW": 798.0}]}, {"quantity": "the width of the film's window of self-limited growth up to 400 °C, in K (25 for each temperature in it)", "methods_and_checks": ["Our own mean-field simulations of thermal ALD on one face of the film, every 25 °C from 50 to 650 °C, with rate constants from plane-wave DFT: rev-vdW-DF2's structures and vibrations, and each functional's single points. Doses are 10 Pa of the precursor for 2 s and 100 Pa of each co-reactant for 10 s. optB88-vdW is close kin to rev-vdW-DF2, and RPBE has no dispersion, which can give a molecule a false barrier to landing. The model has only the film's own surface and buries free carbon only where a quantity says so, so it can miss the decomposition that ends a real window. It assumes that by-products never return, so that an uphill cycle can run, that a dose of Si or B limits itself, and that just one layer of a compound film can react in a cycle, and mixes freely. It also assumes that H and a co-reactant's own species don't crowd the precursor's, though in DFT's layers they do. Many windows rest on that, so a note gives rev-vdW-DF2's value with shared crowding where it differs. Each cycle has its own list of steps, whose choice can change a carbon-bearing precursor's growth hundreds of times, and decide whether there is any. A full layer can jam, since a step's products need their whole size in it, which can give a false lack of growth. Growth can be very sensitive to those sizes: making one residue 7% smaller cut one cycle's a hundredfold, and giving fragments that differ only in H their own sizes, in place of one, moved some onsets by over 200 K, in several functionals alike. Growth counts as the film's where it's near its composition, the precursor doesn't go on depositing with its residues, and no one foreign solid stays favoured, with over one atom a nm² of its foreign elements on the face, through all the doses (in unlimited growth, the precursor's) of the last cycle, or of most of the last ones where they swing. One usually is after some dose, so a real film may be impure. Growth doesn't count as self-limited where a longer dose of the precursor, or of a co-reactant with Al or Zn, was found to raise the deposit steeply, to several layers. All four functionals put every checked deposition from a halide, a carbonyl or RuO4 too far uphill, by about half of its enthalpy's mean size, so a lack of growth, or etching, may be false even where they agree. This model missed our pass mark against published processes (70% of each outcome right, and temperatures within 50 K, better than guessing their median and 75% in order). So did an earlier version, whose cases guided its changes. It ran at its own doses, on flat faces, and is fitted to no case, but wasn't built blind to any. Growth counted, self-limited or not, at any temperature that the paper tried, unless one foreign solid stayed favoured. The figures are rev-vdW-DF2's. Its new cases are too few for a pass. Of 6 processes that grew the metal, it grew it in 3, but all of those are just old cases with one more dose. In 6 that grew an oxide or a nitride, it grew no metal, but nothing else either. For 7 precursors, its temperatures of decomposition were a mean 219 K from the published ones (42% of the absolute temperature; +162 K with its sign), or 120 K (23%; +40 K) if their carbon can become graphite, against 85 K for guessing their median. Many of the published ones are only upper bounds, and one is disputed. On the old cases, which are no test of the changes, it grew the metal in 19 of the 24 that did (RPBE in 4, and rev-vdW-DF2 in 2 if every adsorbate crowds every other), and wrongly in 3 of the 11 that didn't. It was off by 78 K (16%; +58 K) in 18 lowest reported temperatures of growth, against 47 K for guessing, and by 267 K (50%; +255 K) in 8 of decomposition, or 126 K (24%; +37 K) with graphite, against 86 K. Temperatures outside 50 to 650 °C count as those ends, and without graphite 9 of the 15 precursors didn't decompose below 650 °C. Most of the processes that grew the metal burn the ligands of Ru, Rh or Ir, and none confirms the model's growth from a chloride, or of a silicide or an aluminide. The model also missed our pass mark on published processes for Co, Cu, Ni, Pt, W and four nitrides, with no silicide or aluminide among them. They were listed beforehand, but the model was then changed after runs on closely related cycles, and a few weren't calculated. In rev-vdW-DF2 it grew the metal in 13 of 15 that did (7 if every adsorbate crowds every other, and 4 in RPBE), though two of those were only a Cu precursor's own decomposition. The count stayed at 13 until more of nitrogen's steps were added, which made it 14, but that came after these results had been seen, so the gain is no test. It grew the metal in just 2 of 12 more that had been set aside as poorer tests. It grew a conducting nitride in 2 of 10 that did, and only from 450 °C. Of 28 that gave an oxide, another nitride or nothing, it wrongly grew the conductor in 11 (4 with that crowding), and nothing in 14. With O₂ or O₃ as the only co-reactant, all 12 processes of Co, Cu, Ni and W really gave oxides, but it gave the metal in 7. It was off by a mean 122 K (23% of the absolute temperature; +89 K with its sign) in 11 lowest reported temperatures of growth, most of all on the nitrides, against 79 K for guessing their median. In 11 temperatures of decomposition, many only bounds and none on Cu or Ni, it was off by 264 K (51%; +264 K), or 135 K (26%; +84 K) with graphite, against 66 K. Those figures count as 650 °C the 2 that didn't grow below that, and the 7 that didn't decompose (1 with graphite)."], "members": [{"member": "Mo₃Si(110)", "note": "Any metal from the precursor by itself grows at this compound face's rates, though it would soon cover the face, so such growth may be false. The precursor's carbon has no sink in the model's main runs, so any that stays shuts the face, and limits the growth by assumption. A lack of deposition by the precursor alone, or a window's upper end, is therefore no sign that it's stable. In the other limit, if its carbon can also become graphite with no barrier, which may be too easy, the precursor alone first goes on depositing at 250 °C in rev-vdW-DF2. Only bare C atoms and chains become graphite, so any other fragments can jam the face, and delay that by over 100 K. Growth counts as self-limited at 375 °C in r²SCAN+rVV10, though it's unlimited at a lower temperature. Only thresholds tell the two apart, so it may still rise in step with the dose. Near or below the simulated amounts of N*, DFT's layers rebuild the face or react, so their saturation is unsure, and a real face may go on reacting.", "rev-vdW-DF2": 0.0, "r²SCAN+rVV10": 0.0, "optB88-vdW": 0.0, "RPBE": 0.0}, {"member": "Mo₅Si₃(110)", "note": "Any metal from the precursor by itself grows at this compound face's rates, though it would soon cover the face, so such growth may be false. The precursor's carbon has no sink in the model's main runs, so any that stays shuts the face, and limits the growth by assumption. A lack of deposition by the precursor alone, or a window's upper end, is therefore no sign that it's stable. In the other limit, if its carbon can also become graphite with no barrier, which may be too easy, the precursor alone first goes on depositing at 475 °C in rev-vdW-DF2. Only bare C atoms and chains become graphite, so any other fragments can jam the face, and delay that by over 100 K. Near or below the simulated amounts of N*, DFT's layers rebuild the face or react, so their saturation is unsure, and a real face may go on reacting.", "rev-vdW-DF2": 0.0, "r²SCAN+rVV10": 0.0, "optB88-vdW": 0.0, "RPBE": 0.0}, {"member": "hexagonal MoSi₂(10-11)", "note": "Any metal from the precursor by itself grows at this compound face's rates, though it would soon cover the face, so such growth may be false. The precursor's carbon has no sink in the model's main runs, so any that stays shuts the face, and limits the growth by assumption. A lack of deposition by the precursor alone, or a window's upper end, is therefore no sign that it's stable. In the other limit, if its carbon can also become graphite with no barrier, which may be too easy, the precursor alone first goes on depositing at 550 °C in rev-vdW-DF2. Only bare C atoms and chains become graphite, so any other fragments can jam the face, and delay that by over 100 K. Near or below the simulated amounts of I* and N*, DFT's layers rebuild the face or react, so their saturation is unsure, and a real face may go on reacting.", "rev-vdW-DF2": 0.0, "r²SCAN+rVV10": 0.0, "optB88-vdW": 0.0, "RPBE": 0.0}, {"member": "tetragonal MoSi₂(110)", "note": "Any metal from the precursor by itself grows at this compound face's rates, though it would soon cover the face, so such growth may be false. The precursor's carbon has no sink in the model's main runs, so any that stays shuts the face, and limits the growth by assumption. A lack of deposition by the precursor alone, or a window's upper end, is therefore no sign that it's stable. In the other limit, if its carbon can also become graphite with no barrier, which may be too easy, the precursor alone first goes on depositing at 400 °C in rev-vdW-DF2. Only bare C atoms and chains become graphite, so any other fragments can jam the face, and delay that by over 100 K. Near or below the simulated amounts of N*, DFT's layers rebuild the face or react, so their saturation is unsure, and a real face may go on reacting.", "rev-vdW-DF2": 0.0, "r²SCAN+rVV10": 0.0, "optB88-vdW": 0.0, "RPBE": 0.0}, {"member": "tetragonal MoSi₂(112)", "note": "Any metal from the precursor by itself grows at this compound face's rates, though it would soon cover the face, so such growth may be false. The precursor's carbon has no sink in the model's main runs, so any that stays shuts the face, and limits the growth by assumption. A lack of deposition by the precursor alone, or a window's upper end, is therefore no sign that it's stable. In the other limit, if its carbon can also become graphite with no barrier, which may be too easy, the precursor alone first goes on depositing at 500 °C in rev-vdW-DF2. Only bare C atoms and chains become graphite, so any other fragments can jam the face, and delay that by over 100 K. Near or below the simulated amounts of N* and Si*, DFT's layers rebuild the face or react, so their saturation is unsure, and a real face may go on reacting.", "rev-vdW-DF2": 0.0, "r²SCAN+rVV10": 0.0, "optB88-vdW": 0.0, "RPBE": 0.0}], "agreement": {"margin": 25.0, "all methods but RPBE": {"on_each_member's_sign": {"agree": 0, "disagree": 0, "too_close_to_tell": 5}, "on_each_pair's_order": {"agree": 0, "disagree": 0, "too_close_to_tell": 10}}, "all methods": {"on_each_member's_sign": {"agree": 0, "disagree": 0, "too_close_to_tell": 5}, "on_each_pair's_order": {"agree": 0, "disagree": 0, "too_close_to_tell": 10}}, "r²SCAN+rVV10 against rev-vdW-DF2": {"on_each_member's_sign": {"agree": 0, "disagree": 0, "too_close_to_tell": 5}, "on_each_pair's_order": {"agree": 0, "disagree": 0, "too_close_to_tell": 10}, "mean_difference": 0.0, "mean_absolute_difference_as_percent_of_the_mean_size": null, "mean_absolute_difference_in_changes_between_members_as_percent_of_their_mean_size": null}, "optB88-vdW against rev-vdW-DF2": {"on_each_member's_sign": {"agree": 0, "disagree": 0, "too_close_to_tell": 5}, "on_each_pair's_order": {"agree": 0, "disagree": 0, "too_close_to_tell": 10}, "mean_difference": 0.0, "mean_absolute_difference_as_percent_of_the_mean_size": null, "mean_absolute_difference_in_changes_between_members_as_percent_of_their_mean_size": null}, "RPBE against rev-vdW-DF2": {"on_each_member's_sign": {"agree": 0, "disagree": 0, "too_close_to_tell": 5}, "on_each_pair's_order": {"agree": 0, "disagree": 0, "too_close_to_tell": 10}, "mean_difference": 0.0, "mean_absolute_difference_as_percent_of_the_mean_size": null, "mean_absolute_difference_in_changes_between_members_as_percent_of_their_mean_size": null}}}]}